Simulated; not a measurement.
{"material": "P-3m1 Pr₂O₃(0001) on R-3m Bi₂Te₃(0001)", "family": "junctions of semiconductors and insulators", "design": {"substrate": "Bi2Te3", "film": "Pr2O3", "fit": 1}, "method": "One abrupt interface between two stoichiometric slabs in vacuum, at 0 K, with the film strained to the substrate. Indices are on the axes of each space group's standard setting. Each crystal was relaxed beforehand in r²SCAN+rVV10 in VASP. The learned potential PET-MAD ranked its faces and endings, and with D3 chose the arrangement, and but for magnetic metals and some other magnets set the film's thinning and inner displacements and each slab's far face, which DFT holds as they are. r²SCAN+rVV10 in our DFT code (PAW, 480 eV, dipole correction) relaxed up to 6 Å on each side of the interface, and the same atoms of each slab alone, for up to three pairs of endings. The values are those of the pair with the highest work of separation less the cost of its two cuts, which is the potential's less what the bare slabs gain in DFT. Band edges are those of the unstrained bulk crystals in HSE06, plus any spin–orbit shift, lined up by the atoms' potentials in each slab's middle, and followed to the interface along any field there. The spin–orbit shifts of Bi₂Te₃ are HSE06's own, on that build. They're how far the whole zone's edges move, against the mean potential, when the coupling is turned on. The spin–orbit shifts of Pr₂O₃ are from r²SCAN in VASP.", "check_against_measurements": {"summary": "The valence offsets were compared with published measurements on 103 pairs, whatever face was measured, and the conduction offsets on 40, many of them derived from measured gaps. They were 0.91 and 0.93 eV off (root mean square). Half of the valence offsets were within 0.38 eV, but 19 missed by over 1 eV, and the worst by 3.9 eV. Sorted afterwards, those with a face that is said to be made neutral by a partly filled plane, or with a warning of a field, did no better than predicting no change, and those with a gap of over 6 eV were about 1.2 eV off. The work and the dipole are unchecked. About a fifth of the library was added after this comparison: most of its magnets, ordered alloys and semimetals, every crystal of over 24 atoms, and those with Pr, Nd or a noble gas.", "properties": {"valence offset": {"bar": "missed, with a mean error in a change of 0.92 eV, against a bar of 0.35 and 1.76 for predicting no change", "least_change_taken_as_resolved": "0.95 eV"}, "conduction offset": {"bar": "missed, with a mean error in a change of 0.70 eV, against a bar of 0.35 and 1.42 for predicting no change", "least_change_taken_as_resolved": "0.95 eV"}}}, "known_limit": "Our DFT code often warns that a k-mesh, which is shifted off Γ, lacks the crystal's symmetry. For 107 bulk crystals with that warning, the HSE06 gaps were within 0.1 eV of VASP's. Its effect on the slabs is untested.", "warnings": ["The 4f electrons of Pr are held in the core, as for a trivalent atom, by pslibrary's PAW files with an added f projector that was set by agreement with VASP.", "In real Pr₂O₃, 4f levels can lie inside this gap, which may then be narrower by over 1 eV, with a higher valence edge, and neither code has them.", "Nothing tests how far the two crystals would react in time, or whether this interface could be grown. Other faces, endings or oxygen contents can give very different values."], "caution": "Some of these results are doubtful; see the notes after them.", "substrate": {"formula": "Bi2Te3", "space_group": "R-3m", "lattice_lengths_A": [4.393, 4.393, 31.582], "face": "(0001)", "cells_in_the_ending": 1, "outer_planes_before_relaxing": "Te, Bi at 1.7 Å", "on_the_relaxed_bare_face": "each element's outermost atom lies at a depth of 0.0 Å for Te and 1.7 Å for Bi", "hse06_gap_eV": 0.08, "r2scan_rvv10_gap_without_spin_orbit_coupling_eV": 0.72, "spin_orbit_coupling_included": true, "bare_ionisation_energy_eV": 5.3, "bare_electron_affinity_eV": 5.21}, "film": {"formula": "Pr2O3", "space_group": "P-3m1", "lattice_lengths_A": null, "face": "(0001)", "cells_in_the_ending": 1, "outer_planes_before_relaxing": "O, Pr at 0.6 Å, O at 2.1 Å", "on_the_relaxed_bare_face": "each element's outermost atom lies at a depth of 0.0 Å for O and 0.7 Å for Pr", "note": "The lattice lengths are the unstrained crystal's, and the bare levels the strained film's.", "hse06_gap_eV": 5.2, "r2scan_rvv10_gap_without_spin_orbit_coupling_eV": 4.14, "spin_orbit_coupling_included": true, "bare_ionisation_energy_eV": 6.87, "bare_electron_affinity_eV": 1.67}, "fit": null, "values": {"valence_offset_eV": -1.59, "conduction_offset_eV": 3.52, "work_of_separation_J_per_m2": 0.3, "shortest_distance_across_A": 3.23, "interface_dipole_eV": -0.02, "alignment": "straddling (type I), with the lower conduction edge in Bi₂Te₃ and the higher valence edge in Bi₂Te₃"}, "standard_errors": {}, "definitions": {"valence_offset_eV": "The film's valence edge less the substrate's.", "conduction_offset_eV": "The film's conduction edge less the substrate's.", "work_of_separation_J_per_m2": "The energy to part the interface into two relaxed slabs, with the film still strained.", "shortest_distance_across_A": "The shortest distance between an atom of the substrate and one of the film.", "interface_dipole_eV": "How far joining raises the film's levels against the substrate's, from where a common vacuum level puts them."}, "search": ["the learned potential PET-MAD, with D3's dispersion, relaxed 32 placings, and has a work of separation of 0.41 J/m² for this one", "Bi₂Te₃ ends, before relaxing and in one cell of its face, in Te, Bi at 1.7 Å", "Pr₂O₃ ends, before relaxing and in one cell of its face, in O, Pr at 0.6 Å, O at 2.1 Å", "the potential has no spin, and was given La in place of Pr"], "other_endings": [], "bonding": "shortest distance across 3.23 Å (O–Te, the film's atom first); contacts within 1.17 times their covalent radii and 0.7 Å of both atoms' shortest: Pr–Te 4.0 per nm² at 3.79–3.80 Å", "structure": {"cell_A": [[0.0, 7.609, 0.0], [-6.59, -3.805, 0.0], [0.0, 0.0, 64.0]], "symbols": "Te Bi Te Bi Te Te Bi Te Bi Te Te Bi Te Bi Te Te Bi Te Bi Te Te Bi Te Bi Te Te Bi Te Bi Te Te Bi Te Bi Te Te Bi Te Bi Te Te Bi Te Bi Te O Pr O Pr O O Pr O Pr O O Pr O Pr O O Pr O Pr O O Pr O Pr O O Pr O Pr O O Pr O Pr O O Pr O Pr O O Pr O Pr O O Pr O Pr O O Pr O Pr O O Pr O Pr O", "substrate_atoms": 45, "positions_from_the_learned_potential_A": [[-4.39, 0.0, 7.74], [-2.19, 1.27, 9.44], [-4.39, 2.54, 11.51], [-4.39, 0.0, 13.54], [-2.2, 1.27, 15.26], [-4.39, 2.54, 18.27], [-2.2, 3.8, 19.99], [-2.2, 1.27, 22.03], [-4.39, 2.54, 24.07], [-2.2, 3.8, 25.79], [-2.2, 1.27, 28.8], [-4.39, 2.54, 30.52], [-4.37, -0.03, 32.58], [-2.21, 1.27, 34.62], [-4.44, 2.51, 36.34], [-6.58, -3.8, 7.74], [-4.39, -2.53, 9.44], [-6.59, -1.26, 11.51], [-6.59, -3.8, 13.54], [-4.39, -2.54, 15.26], [-6.59, -1.27, 18.27], [-4.39, -0.0, 19.99], [-4.39, -2.54, 22.03], [-6.59, -1.27, 24.07], [-4.39, -0.0, 25.79], [-4.39, -2.54, 28.8], [-0.0, 2.54, 30.52], [-0.01, 0.03, 32.59], [-4.41, 5.06, 34.59], [-0.02, 2.57, 36.32], [-2.19, 3.81, 7.74], [-6.58, 1.27, 9.44], [-2.19, -1.26, 11.51], [-2.2, 3.8, 13.54], [-0.0, 5.07, 15.26], [-2.2, -1.27, 18.27], [-0.0, -0.0, 19.99], [-0.0, 5.07, 22.03], [-2.2, -1.27, 24.07], [-0.0, -0.0, 25.79], [-6.59, 1.27, 28.8], [-2.2, -1.27, 30.52], [-2.23, 3.8, 32.58], [-6.59, 1.27, 34.62], [-2.15, 6.33, 36.3], [-1.1, 6.68, 56.26], [-0.01, 4.78, 55.56], [-2.2, 4.78, 53.98], [-1.1, 6.68, 52.43], [-0.0, 4.78, 51.71], [-1.1, 6.68, 49.92], [-0.0, 4.78, 49.24], [-2.2, 4.77, 47.7], [-1.1, 6.68, 46.17], [-0.0, 4.78, 45.48], [-1.1, 6.68, 43.71], [-0.01, 4.78, 42.97], [-2.19, 4.81, 41.45], [-1.13, 6.66, 39.83], [-6.59, 0.98, 39.19], [-1.1, 2.87, 56.26], [-0.01, 0.97, 55.56], [-2.2, 0.97, 53.98], [-1.1, 2.87, 52.43], [-0.0, 0.97, 51.71], [-1.1, 2.87, 49.92], [-0.0, 0.97, 49.24], [-2.2, 0.97, 47.7], [-1.1, 2.87, 46.17], [-0.0, 0.97, 45.48], [-1.1, 2.88, 43.71], [-0.01, 0.97, 42.97], [-2.19, 0.97, 41.46], [-1.05, 2.86, 39.85], [-6.59, -2.88, 39.2], [-4.4, 4.78, 56.26], [-3.3, 2.87, 55.56], [-5.49, 2.88, 53.98], [-4.4, 4.77, 52.43], [-3.3, 2.87, 51.71], [-4.4, 4.78, 49.92], [-3.3, 2.87, 49.24], [-5.49, 2.87, 47.7], [-4.4, 4.78, 46.17], [-3.3, 2.87, 45.48], [-4.4, 4.78, 43.7], [-3.3, 2.87, 42.97], [-5.47, 2.87, 41.44], [-4.4, 4.76, 39.87], [-3.24, 2.9, 39.24], [-4.4, 0.97, 56.26], [-3.3, -0.93, 55.56], [-5.49, -0.93, 53.98], [-4.4, 0.97, 52.43], [-3.3, -0.93, 51.71], [-4.4, 0.97, 49.92], [-3.3, -0.93, 49.24], [-5.49, -0.93, 47.7], [-4.4, 0.97, 46.17], [-3.3, -0.93, 45.48], [-4.4, 0.97, 43.7], [-3.3, -0.93, 42.97], [-5.52, -0.93, 41.45], [-4.4, 1.0, 39.86], [-3.36, -0.91, 39.23]], "relaxed_positions_A": [[-4.39, 0.0, 7.74], [-2.19, 1.27, 9.44], [-4.39, 2.54, 11.51], [-4.39, 0.0, 13.54], [-2.2, 1.27, 15.26], [-4.39, 2.54, 18.27], [-2.2, 3.8, 19.99], [-2.2, 1.27, 22.03], [-4.39, 2.54, 24.07], [-2.2, 3.8, 25.79], [-2.2, 1.27, 28.8], [-4.39, 2.54, 30.52], [-4.37, -0.02, 32.56], [-2.19, 1.27, 34.61], [-4.43, 2.5, 36.31], [-6.58, -3.8, 7.74], [-4.39, -2.53, 9.44], [-6.59, -1.26, 11.51], [-6.59, -3.8, 13.54], [-4.39, -2.54, 15.26], [-6.59, -1.27, 18.27], [-4.39, 0.0, 19.99], [-4.39, -2.54, 22.03], [-6.59, -1.27, 24.07], [-4.39, 0.0, 25.79], [-4.39, -2.54, 28.8], [0.0, 2.54, 30.52], [0.01, 0.03, 32.56], [-4.4, 5.06, 34.59], [-0.01, 2.57, 36.31], [-2.19, 3.81, 7.74], [-6.58, 1.27, 9.44], [-2.19, -1.26, 11.51], [-2.2, 3.8, 13.54], [0.0, 5.07, 15.26], [-2.2, -1.27, 18.27], [0.0, 0.0, 19.99], [0.0, 5.07, 22.03], [-2.2, -1.27, 24.07], [0.0, 0.0, 25.79], [-6.59, 1.27, 28.8], [-2.2, -1.27, 30.52], [-2.23, 3.8, 32.56], [-6.59, 1.27, 34.59], [-2.15, 6.33, 36.3], [-1.1, 6.69, 56.25], [-0.0, 4.78, 55.55], [-2.19, 4.79, 53.97], [-1.1, 6.68, 52.42], [-0.0, 4.78, 51.7], [-1.1, 6.69, 49.91], [-0.0, 4.78, 49.23], [-2.2, 4.78, 47.69], [-1.1, 6.69, 46.16], [-0.0, 4.78, 45.47], [-1.1, 6.69, 43.72], [-0.0, 4.78, 43.02], [-2.19, 4.8, 41.5], [-1.12, 6.68, 39.94], [-6.59, 0.99, 39.25], [-1.1, 2.88, 56.25], [-0.0, 0.98, 55.55], [-2.19, 0.98, 53.97], [-1.1, 2.88, 52.42], [-0.0, 0.98, 51.7], [-1.1, 2.88, 49.91], [-0.0, 0.98, 49.23], [-2.2, 0.98, 47.69], [-1.1, 2.88, 46.16], [-0.0, 0.98, 45.47], [-1.1, 2.88, 43.72], [-0.01, 0.98, 43.02], [-2.19, 0.98, 41.5], [-1.07, 2.88, 39.94], [-6.58, -2.85, 39.26], [-4.39, 4.78, 56.25], [-3.3, 2.88, 55.55], [-5.49, 2.88, 53.97], [-4.4, 4.78, 52.42], [-3.3, 2.88, 51.7], [-4.39, 4.78, 49.91], [-3.3, 2.88, 49.23], [-5.49, 2.88, 47.69], [-4.39, 4.78, 46.16], [-3.3, 2.88, 45.47], [-4.39, 4.78, 43.71], [-3.29, 2.88, 43.02], [-5.49, 2.87, 41.5], [-4.4, 4.78, 39.98], [-3.27, 2.9, 39.29], [-4.39, 0.98, 56.25], [-3.3, -0.92, 55.55], [-5.49, -0.92, 53.97], [-4.4, 0.98, 52.42], [-3.3, -0.92, 51.7], [-4.39, 0.98, 49.91], [-3.3, -0.92, 49.23], [-5.49, -0.93, 47.69], [-4.39, 0.98, 46.16], [-3.3, -0.92, 45.47], [-4.39, 0.98, 43.71], [-3.29, -0.92, 43.02], [-5.51, -0.92, 41.5], [-4.4, 1.0, 39.96], [-3.34, -0.92, 39.29]], "largest_force_eV_per_A": 0.015}, "notes_on_the_results": {"warnings": ["Spin–orbit coupling may close or invert Bi₂Te₃'s gap, so its edges may be out by a few tenths of an eV.", "The comparison with measurements had no search of the whole zone, and took every spin–orbit shift from r²SCAN, so it doesn't test how the edges of Bi₂Te₃ are found here."], "why_null": "Values of lattice_lengths_A and fit that aren't known to be sound are left out."}, "run_times": ["structure search with the learned potential PET-MAD and D3 (105 atoms): 86 s on 16 vCPUs (Intel Xeon).", "r²SCAN+rVV10 potentials and edges of a bulk crystal in our DFT code, 2 runs (5 atoms): 7 to 10 s each on 16 vCPUs (AMD EPYC, Intel Xeon).", "HSE06 band edges of a bulk crystal in our DFT code (5 atoms): 10 s on 16 vCPUs (AMD EPYC).", "HSE06 band edges of a bulk crystal in our DFT code (5 atoms): 28 s on 16 vCPUs (Intel Xeon).", "r²SCAN+rVV10 relaxation of a slab in our DFT code, 3 runs (45 to 105 atoms): 48 to 1,275 s each on 16 vCPUs (AMD EPYC).", "r²SCAN+rVV10 single point of a slab in our DFT code, 3 runs (45 to 105 atoms): 16 to 265 s each on 16 vCPUs (AMD EPYC).", "HSE06 band edges of Bi₂Te₃, at listed points and over the zone, in our DFT code (5 atoms): 14 s on 16 vCPUs (AMD EPYC).", "HSE06 band edges of Bi₂Te₃ over the zone, without and with spin–orbit coupling, each started from r²SCAN, in our DFT code (5 atoms): 174 s on 16 vCPUs (Intel Xeon).", "HSE06 band edges of Pr₂O₃, at listed points and over the zone, in our DFT code (5 atoms): 11 s on 16 vCPUs (AMD EPYC)."]}